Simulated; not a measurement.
{"formula": "Au2SiS3", "space_group": "Pnnm", "property": "band gap", "method": {"name": "HSE06, without phonons or spin–orbit coupling, but for the values that name the coupling", "program": "dft", "known_error": "In our tests on 150 semiconductors to which it gave 1 to 4 eV, HSE06 missed the measured gap by 0.3 eV on average, and was up to about 1 eV too narrow in ionic ones."}, "notes": ["HSE06's band edges were sought on its k-mesh, at points where the ground state's bands lie at or near their edges, and where its own levels pointed to a narrower gap. So a place that symmetry doesn't fix is usually taken from those bands, and is only rough.", "The change that spin–orbit coupling makes to the gap is from HSE06 made self-consistent with it.", "In our tests on 16 gaps under 4 eV, HSE06 with the coupling was 0.2 eV narrower than measured on average, and it can be 1 eV narrower in an ionic crystal.", "Coordinates of k are in the reciprocal axes of the conventional cell."], "structure": {"cell": {"a": 5.978, "b": 7.781, "c": 11.595}, "sites": [["Au", "4e", 0, 0, 0.1269], ["Au", "4f", 0, 0.5, 0.3492], ["Si", "4g", 0.3685, 0.3475, 0], ["S", "4g", 0.2754, 0.6144, 0], ["S", "8h", 0.2491, 0.7286, 0.3442]], "relaxed_in": "r²SCAN+rVV10", "starting_structure": "a guess, made by putting other elements into another crystal's structure, and relaxing or resizing it with learned potentials"}, "values": {"band_gap_eV": 2.03, "gap_type": "indirect", "valence_top_at": "Γ", "conduction_bottom_at": "near k = (0, 0.17, 0)", "least_direct_gap_eV": 2.08, "least_direct_gap_at": "near k = (0, 0.11, 0)", "band_gap_with_spin_orbit_eV": 1.91, "least_direct_gap_with_spin_orbit_eV": 1.96}, "ground_state": {"method": "r²SCAN+rVV10", "program": "dft", "energy_above_hull_meV_per_atom": 60, "band_gap_eV": 1.45, "band_gap_with_spin_orbit_eV": 1.33, "magnetic_order": "none"}, "notes_on_the_results": {"notes": ["At their nearest, the two edges' k-points lie 0.13 Å⁻¹ apart.", "The remaining notes are on the crystal's structure and ground state.", "The crystal's relaxation began in space group P2_1/c with 24 atoms in the primitive cell, and ended within 0.03 Å of the higher symmetry of space group Pnnm."]}, "run_times": {"this_property": ["HSE06 single point with band energies (24 atoms, 32 k-points, bands at 5 k-points): 32 s on 32 vCPUs (Intel Xeon).", "HSE06 single point with band energies (24 atoms, 8 k-points, bands at 2 k-points): 29 s on 16 vCPUs (Intel Xeon).", "HSE06 single point with band energies (24 atoms, 32 k-points, bands at 1 k-point): 49 s on 32 vCPUs (Intel Xeon).", "HSE06+SOC single point with band energies (24 atoms, 8 k-points, bands at 2 k-points): 2.1 min on 32 vCPUs (Intel Xeon).", "Together these used 2.0 vCPU-hours."]}}